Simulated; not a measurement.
{"formula": "HfV4S8", "space_group": "P6_3/mmc", "property": "orbital make-up of the electronic states", "method": {"name": "r²SCAN, with Löwdin's projections of the states", "program": "our DFT code", "known_error": "In our tests on 61 crystals, our DFT code and VASP agreed within 0.05 eV on a centre and 1 point on a share nine times in ten, but another choice of orbitals often changes a share by 10 to 60% of itself, and typically moves a centre by 0.1 eV, or by 0.3 for an early metal's d and 0.7 for a metal's p."}, "notes": ["Our DFT code projects the states on free atoms' orbitals, made orthogonal by Löwdin's method, and our own script averages over energy, so counts and shares are approximate.", "A shell's centre is the mean energy of the middle 80% of its filled states, over all its element's atoms, and its marks are the means around their 10% and 90% points. Its count includes its share of the bonds, so a formally empty shell has one too.", "Energies are from the valence-band top, and states are counted down to −17 eV. A shell may have gaps between its marks, so its centre is a mean and needn't be a level. Weight in a distant band can pull a mark far out, and the centre too.", "The shares of the highest filled and the lowest empty state are means over any states that are degenerate with them. Those within 0.3 eV can differ, since a flatter band nearby can outweigh that state.", "The rest of the states lies in shells that aren't named, such as most elements' outer s, or in no orbital, as between the atoms. Most metals' empty p shells aren't projected on, so their neighbours' counts and shares take in part of that weight.", "These states are calculated without spin–orbit coupling, which would split Hf 5d.", "The remaining notes are on the crystal's structure and ground state.", "A non-collinear magnetic order, of which none was calculated, may be lower.", "r²SCAN can choose the wrong magnetic order, or give one to a crystal that really has none."], "caution": "The crystal's structure or ground state is in some doubt; see the notes after the results.", "values": {"filled_shells": {"Hf 5d": {"electrons_per_atom": 2.6, "centre_eV": null, "lower_mark_eV": null, "upper_mark_eV": -1.6}, "V 3d": {"electrons_per_atom": 3.9, "centre_eV": -2.38, "lower_mark_eV": -6.6, "upper_mark_eV": -0.4}, "S 3p": {"electrons_per_atom": 4.5, "centre_eV": -4.02, "lower_mark_eV": -6.1, "upper_mark_eV": -2.1}}, "shares_within_0.3_eV_of_the_valence_band_top_percent": {"V 3d": 79, "S 3p": 13, "Hf 5d": 3, "the rest": 4}, "shares_within_0.3_eV_of_the_conduction_band_bottom_percent": {"V 3d": 61, "Hf 5d": 22, "S 3p": 11, "the rest": 5}, "shares_of_the_highest_filled_state_percent": {"V 3d": 76, "S 3p": 15, "Hf 5d": 5, "the rest": 4}, "shares_of_the_lowest_empty_state_percent": {"V 3d": 64, "Hf 5d": 22, "S 3p": 9, "the rest": 5}}, "structure": {"cell": {"a": 6.519, "c": 12.458}, "sites": [["Hf", "2a", 0, 0, 0], ["V", "2b", 0, 0, 0.25], ["V", "6h", 0.4916, 0.9832, 0.25], ["S", "4f", "1/3", "2/3", 0.1297], ["S", "12k", 0.1683, 0.3366, 0.6328]], "relaxed_in": "r²SCAN", "starting_structure": "a guess, made by putting other elements into a known structure and scaling its cell"}, "ground_state": {"method": "r²SCAN", "program": "our DFT code", "energy_above_hull_meV_per_atom": 113, "magnetic_order": "antiferromagnetic"}, "notes_on_the_results": {"notes": ["Part of Hf 5d lies far down, among the s bands, which pull its lower mark down to −13.2 eV, and can pull its centre too, which comes out at −5.27 eV, so neither is given as a value.", "The remaining notes are on the crystal's structure and ground state.", "In its magnetic order, a distortion shifts atoms by up to 0.01 Å, which is averaged out in the structure that is given.", "Without a U, the gap in r²SCAN of a compound with moments on an open d shell can be several times too narrow."]}, "run_times": {"this_property": ["Our DFT code, r²SCAN single point with density of states (52 atoms, 45 k-points, 225-point k-mesh for the density of states, spin-polarised): 11 min on 16 vCPUs (AMD EPYC)."]}}